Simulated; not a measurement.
{"formula": "Ba2Au6Si3", "space_group": "P-62m", "property": "plasma frequency and Fermi velocity", "method": {"name": "r²SCAN", "program": "The DFT code and BoltzTraP2 26.3.1", "known_error": "In our tests on 28 metals, its plasma frequencies missed the measured ones by 13% in the median and were mostly too high, most of all in the magnets Fe and FeSn, at 1.7 and 2.6 times the measured."}, "notes": ["BoltzTraP2 interpolated the bands from 96 irreducible k-points. The sums over the Fermi surface are at 300 K, without spin–orbit coupling. The plasma frequency is Drude's, unscreened. All electrons are taken to have one mean free path λ, which isn't calculated. Correlations that make electrons heavier are left out."], "structure": {"cell": {"a": 7.857, "c": 4.573}, "sites": [["Ba", "2c", "1/3", "2/3", 0], ["Au", "3f", 0.2081, 0, 0], ["Au", "3g", 0.6658, 0, 0.5], ["Si", "3g", 0.3332, 0, 0.5]], "relaxed_in": "r²SCAN", "starting_structure": "a guess, made by putting other elements into a known structure and scaling its cell"}, "values": {"plasma_frequency_eV": 3.84, "rms_fermi_velocity_1e5_m_per_s": 5.74, "resistivity_times_mean_free_path_1e-16_ohm_m2": 21.0, "lowest_plasma_frequency_eV": 3.57, "highest_plasma_frequency_eV": 4.34, "resistivity_times_mean_free_path_along_best_axis_1e-16_ohm_m2": 17.5, "resistivity_times_mean_free_path_along_worst_axis_1e-16_ohm_m2": 23.4}, "ground_state": {"method": "r²SCAN", "program": "dft", "energy_above_hull_meV_per_atom": 76, "magnetic_order": "none"}, "notes_on_the_results": {"notes": ["The plasma frequency is 3.57 eV in the ab plane and 4.34 along c, with a root mean square of 3.84. On their own k-mesh, these sums have 0.38 states per eV and atom at the Fermi level.", "The resistivity times λ is 23.4 × 10⁻¹⁶ Ω m² in the ab plane and 17.5 along c, with a harmonic mean of 21.0."]}, "run_times": {"this_property": ["r²SCAN single point with band energies (11 atoms, 225 k-points, bands at 42 k-points): 23 s on 4 vCPUs (AMD EPYC).", "r²SCAN single point with band energies, 2 runs (11 atoms, 225 k-points): 17 s (bands at 96 k-points) and 31 s (bands at 320 k-points) on 16 vCPUs (AMD EPYC).", "BoltzTraP2, band interpolation and Boltzmann transport, 2 runs (11 atoms, 7 bands): 6 s (96 irreducible k-points) and 8 s (42 irreducible k-points) on 4 vCPUs (Intel Xeon).", "Together these used 15 vCPU-minutes."]}}